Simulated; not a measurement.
{"property": "structure and energy of a dislocation's core", "host": "AlN", "host_structure": "wurtzite", "dislocation": "threading mixed (a+c) dislocation", "burgers_vector": "1/3⟨11-23⟩, 5.87 Å long", "line": "[0001]", "glide_plane": "{1-100}", "form": "first core: a bonding from a further search; second core: a bonding from a further search, split or spread over 8 Å", "series": "The threading mixed (a+c) dislocation by host and by form, and the dislocations of AlN.", "cell": "A periodic cell of 336 atoms, 5.0 Å long along the line, has two straight dislocations of opposite sign. Each lies 17 Å from the nearest other, and the cell was strained to cancel its mean stress, except along the line.", "method": "Plane-wave PAW DFT, at 0 K, with no vibrations or spin–orbit coupling. Every run has a cutoff of 330 eV (the middle of its fade, and below the program's default for many elements) and Gaussian smearing of 0.01 eV. r²SCAN relaxed the structures, at its own lattice. The values in HSE06 and a dielectric-dependent r²SCAN hybrid (23.6% exact exchange, which is 1/ε∞ in r²SCAN) are single points on those. Each supercell's energy follows the DFT code's search for lower electronic states, magnetic ones included. Forces are under 0.005 eV/Å on a 1×1×2 k-mesh that is shifted by a quarter step. The final energies and bands are on Γ-centred meshes, of 1×1×8 in r²SCAN, and 1×1×4 in HSE06 and the dielectric-dependent r²SCAN hybrid.", "search": "Classical potentials, fitted to other crystals of this sort or to this one, relaxed 2397 starts from elasticity, some after heating. DFT relaxed 3 of their low or well-known forms. It also relaxed 3 from further searches in this crystal or its relatives, by DFT or with a potential's help. The learned potential PET-MAD then relaxed 320 random leaps from the lowest, and DFT relaxed 3 of its other forms. Only neutral, stoichiometric cells of this period were tried.", "definition": "Energies are for each Å of one dislocation, as the mean of the two. The excess is over the same atoms in the perfect crystal, and depends on this cell. The core's energy is that less the array's anisotropic elastic energy, such that a lone dipole of width d along x has 2 E_core + 2 K ln(d/b). So it depends on the choice of b as the core's radius. The excess volume is the cell's over the crystal's for the same atoms, at the crystal's length along the line. Forms are compared by the core's energy, with r²SCAN's elastic energies in every method.", "known_errors": "This kind of calculation missed its check against measurements. Only 4 of 11 HSE06 level depths were within a factor of 1.5 (median error 61%), and those of partials in CdTe, ZnSe and GaN, which charge each other in these cells, were 680–850% too deep. r²SCAN matched 9 of 11 imaged forms, no better than guessing, missing AlN's edge and GaN's mixed core. Two spacings in CdTe were 1% and 11% too wide. Energies and bond lengths are unchecked. For the lowest forms of 12 partials and Lomer dislocations, a cell with 1.8 times the atoms changed the core's energy by 0.005 eV/Å (2%) on average, and the array's HSE06 gap by 0.05 eV (5%). Split and metallic cores can change several times as much. In 19 random cases, twice as many leaps from another seed found a lower form twice, by up to 0.015 eV/Å (4%), and once missed the first search's, by 0.07 eV/Å (12%). In 58 tests of r²SCAN, PBEsol and RPBE on small cells, these settings gave forces within 0.5% of those at 600 eV with the default cores.", "doubts": ["Some of these results are doubtful; see the notes after them."], "excess_energy_eV_per_ang": {"r²SCAN": 4.32, "HSE06": 4.265, "dielectric-dependent r²SCAN hybrid": 4.455}, "agreement": "They span 0.190 eV/Å, or 4% of their mean size.", "in_r²SCAN": {"core_energy_eV_per_ang": 2.638, "elastic_energy_eV_per_ang": 1.683, "prefactor_K_eV_per_ang": 2.389, "excess_volume_ang3_per_ang": -0.1, "crystal": {"lattice_ang": {"a": 3.107, "c": 4.978}, "stiffness_GPa": {"C11": 409, "C12": 138, "C13": 106, "C33": 385, "C44": 124}}}, "forms": {"energy_over_r²SCAN's_lowest_form_eV_per_ang": {"first core: a bonding from a further search; second core: a bonding from a further search, split or spread over 8 Å": {"r²SCAN": 0.0, "HSE06": 0.0, "dielectric-dependent r²SCAN hybrid": 0.0}, "another bonding, which relaxed from the start '5/7 ring' (rings as seen along the line)": {"r²SCAN": 0.363, "HSE06": 0.367, "dielectric-dependent r²SCAN hybrid": 0.395}}, "agreement": "No method puts another form more than 0.005 eV/Å below r²SCAN's lowest.", "starts_that_gave_no_form_of_their_own": {"double 5/6 ring, around a split column": "It became another, higher form."}}, "Kohn_Sham_levels": {"about": "In eV above the perfect crystal's valence edge, as the potential at the atoms farthest from the cores places it, and at the mesh's k-points. They include the shifts from the array's strain. Where has_gap is false, bands overlap or are partly filled. bands has up to four filled and four empty ones that reach into the gap (in a magnetic cell each is one spin's), each as its lowest and highest level, its filling, and at its end nearest mid-gap its shares within 2.3 bonds of the first core and the second core (where an even spread gives 0.10).", "r²SCAN": {"crystal's_gap": 4.91, "highest_filled_level": 0.74, "lowest_empty_level": 4.04, "has_gap": true}, "HSE06": {"crystal's_gap": 5.59, "highest_filled_level": 0.7, "lowest_empty_level": 4.72, "has_gap": true, "bands": [[0.27, 0.62, 1.0, 0.53, 0.06], [0.28, 0.63, 1.0, 0.04, 0.76], [0.48, 0.68, 1.0, 0.66, 0.01], [0.57, 0.7, 1.0, 0.01, 0.46], [4.72, 5.14, 0.0, 0.27, 0.27], [4.84, 5.15, 0.0, 0.22, 0.42], [5.16, 5.73, 0.0, 0.28, 0.25], [5.3, 5.78, 0.0, 0.23, 0.43]]}, "dielectric-dependent r²SCAN hybrid": {"crystal's_gap": 6.64, "highest_filled_level": 0.71, "lowest_empty_level": 5.74, "has_gap": true}}, "structure_in_r²SCAN": {"about": "z is along the line, and y normal to {1-100}. The atoms nearest to a core are given as element, x, y and z in Å from its middle, and Löwdin charge in e (less the cell's mean). Atoms count as bonded within 1.2 times the crystal's bond, and like ones that share no unlike neighbour within 1.22 times their covalent radii's sum and 1.4 bonds (1.5 if both lack a neighbour).", "cell_ang": [[18.73, -18.89, 2.33], [18.43, 18.89, -3.11], [0.0, 0.0, 4.98]], "first core": {"period_ang": 4.98, "in_4.98_ang_of_line": {"rings_of_3_4_5_or_7_atoms": {"4": 2}, "atoms_without_their_four_usual_neighbours": {"Al bonded to 3 N": 1, "N bonded to 3 Al": 1}}, "shortest_and_longest_bonds_ang": {"Al–N": [1.78, 2.26]}, "least_and_greatest_bond_angle_deg": [80, 149], "least_and_greatest_Voronoi_volume_percent_over_the_crystal's": [-8.9, 16.2], "electron's_potential_energy_around_it_over_the_far_atoms'_eV": -0.04, "atoms": ["Al -0.58 0.04 0.32 1.04", "N -0.61 0.01 2.18 -1.07", "N 1.14 -0.06 4.44 -1.08", "Al 1.15 -0.03 2.57 1.05", "N -0.59 1.88 4.62 -1.03", "Al -0.54 1.98 2.72 1.06", "Al 1.27 1.71 0.14 1.05", "Al -1.83 -1.10 3.04 1.05", "N -1.88 -1.16 4.93 -1.04", "N 1.30 1.83 2.02 -1.04", "N 2.48 -1.12 1.72 -1.05", "Al 2.48 -1.18 4.79 1.06", "N -1.39 -2.94 2.88 -1.02", "Al -1.40 -2.94 0.99 1.04", "N -2.23 2.46 1.89 -1.05", "Al -2.28 2.54 0.01 1.04", "N -3.46 -0.32 2.33 -1.07", "Al -3.47 -0.28 0.44 1.05"]}, "second core": {"period_ang": 4.98, "in_4.98_ang_of_line": {"rings_of_3_4_5_or_7_atoms": {"4": 2}, "atoms_without_their_four_usual_neighbours": {"Al bonded to 3 N": 2, "N bonded to 3 Al": 2}}, "shortest_and_longest_bonds_ang": {"Al–N": [1.78, 2.21]}, "least_and_greatest_bond_angle_deg": [82, 146], "least_and_greatest_Voronoi_volume_percent_over_the_crystal's": [-8.5, 17.2], "electron's_potential_energy_around_it_over_the_far_atoms'_eV": -0.04, "atoms": ["N 0.77 0.07 4.01 -1.08", "Al 0.79 0.06 2.14 1.05", "Al -0.95 0.03 4.85 1.05", "N -0.98 0.08 1.75 -1.07", "Al 0.87 -1.70 4.69 1.05", "N -0.99 -1.78 4.19 -1.05", "N 0.90 -1.84 1.61 -1.02", "Al -0.95 -1.84 2.30 1.07", "N 2.10 1.13 1.29 -1.05", "Al 2.10 1.20 4.36 1.06", "Al -2.23 1.17 2.60 1.05", "N -2.27 1.23 4.50 -1.04", "N 1.64 2.98 3.36 -1.03", "Al 1.70 2.96 1.48 1.04", "Al 2.51 -2.45 2.41 1.05", "N 2.50 -2.50 4.29 -1.06", "N -2.59 -2.41 1.51 -1.06", "Al -1.87 3.00 0.52 1.04", "N -1.85 3.02 2.42 -1.03"]}}, "notes_on_the_results": {"doubts": ["A core is split or spread over 8 Å, so its parts lie nearer to the other dislocation than its middle does, and its energy depends on this cell more than a compact one's.", "The lowest form is in two parts, which the subtracted elastic energy takes as one thin line. "]}, "run_times": ["r²SCAN relaxations of a clean dipole's atoms and cell, in the DFT code, 8 runs (336 atoms): 418 to 881 s each on 8 vCPUs (AMD EPYC, Intel Xeon).", "r²SCAN single point of a clean dipole, with a search for lower electronic states, in the DFT code (336 atoms): 364 s on 16 vCPUs (AMD EPYC).", "HSE06 single point of a clean dipole, with a search for lower electronic states, in the DFT code (336 atoms): 23 s on one H200.", "dielectric-dependent r²SCAN hybrid single point of a clean dipole, with a search for lower electronic states, in the DFT code (336 atoms): 32 s on one H100.", "a search for other forms of the cores, with the learned potential PET-MAD, 2 runs (336 atoms): 735 to 809 s each on 16 vCPUs (AMD EPYC).", "r²SCAN single point of the perfect supercell, with a search for lower electronic states, in the DFT code (336 atoms): 172 s on 16 vCPUs (AMD EPYC).", "HSE06 single point of the perfect supercell, with a search for lower electronic states, in the DFT code (336 atoms): 22 s on one H200.", "dielectric-dependent r²SCAN hybrid single point of the perfect supercell, with a search for lower electronic states, in the DFT code (336 atoms): 29 s on one H100."]}